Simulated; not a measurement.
{"formula": "NaRaY(BO3)2", "space_group": "R-3", "property": "Bader charges", "method": {"name": "r²SCAN, with Bader's analysis of the density", "program": "our DFT code", "known_error": "In our tests on over 100 crystals, our DFT code's and VASP's mean charges of an element differed by 0.01 e in the median, and by about 0.3 e at most, in perchlorates, where our DFT code's match a calculation with all the electrons."}, "notes": ["A Bader charge is not an oxidation state: in a salt it's usually smaller, and in an alloy it also counts how the atoms share the space.", "Our own script averages the atoms' charges, and gives any maximum of the density on a bond between two like atoms of a non-metal or metalloid to those atoms.", "The values leave out spin–orbit coupling.", "The remaining notes are on the crystal's structure and ground state.", "Nearly all the compounds of Ra from which the hull is built are copies of like elements' compounds, so a missing competing phase is likelier than usual.", "The gap in r²SCAN is typically 20 to 30% too narrow, by our tests."], "values": {"mean_charges_e": {"Na": 0.89, "Ra": 1.66, "Y": 2.28, "B": 2.4, "O": -1.61}, "mean_basin_volumes_Å3": {"Na": 9.9, "Ra": 28.1, "Y": 12.3, "B": 1.7, "O": 16.9}}, "structure": {"cell": {"a": 5.388, "c": 36.973}, "sites": [["Na", "6c", 0, 0, 0.1242], ["Ra", "6c", 0, 0, 0.3984], ["Y", "3a", 0, 0, 0], ["Y", "3b", 0, 0, 0.5], ["B", "6c", 0, 0, 0.2045], ["B", "6c", 0, 0, 0.2959], ["O", "18f", 0.039, 0.5193, 0.3712], ["O", "18f", 0.0449, 0.4612, 0.8707]], "relaxed_in": "r²SCAN", "starting_structure": "a guess, made by putting other elements into another crystal's structure, with its cell estimated from like compounds, by learned potentials and a fit to DFT's volumes"}, "ground_state": {"method": "r²SCAN", "program": "our DFT code", "energy_above_hull_meV_per_atom": 6, "magnetic_order": "none"}, "run_times": {"this_property": ["Our DFT code, r²SCAN single point with Bader charges (22 atoms, 121 k-points): 13 s on 16 vCPUs (Intel Xeon)."]}}